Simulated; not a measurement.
{"material": "Pa-3 CuS₂(110) on I4₁/amd ScVO₄(101)", "family": "metals on semiconductors and insulators", "design": {"substrate": "ScVO4", "film": "CuS2", "fit": 1}, "method": "One abrupt interface between two stoichiometric slabs in vacuum, at 0 K, with the film strained to the substrate. Indices are on the axes of each space group's standard setting. Each crystal was relaxed beforehand in r²SCAN+rVV10 in VASP. The learned potential PET-MAD ranked its faces and endings, and with D3 chose the arrangement, and but for magnetic metals and some other magnets set the film's thinning and inner displacements and each slab's far face, which DFT holds as they are. r²SCAN+rVV10 in our DFT code (PAW, 480 eV, dipole correction) relaxed up to 6 Å on each side of the interface, and the same atoms of each slab alone, for up to three pairs of endings. The values are those of the pair with the highest work of separation less the cost of its two cuts, which is the potential's less what the bare slabs gain in DFT. Band edges are those of the unstrained bulk crystals in HSE06, plus any spin–orbit shift from r²SCAN in VASP, lined up by the atoms' potentials in each slab's middle, and followed to the interface along any field there.", "check_against_measurements": {"summary": "The barriers were compared with published measurements on 249 pairs, whatever face was measured and with a pair's two barriers related by its measured gap, and were 0.45 eV off for electrons and 0.53 for holes (root mean square), with the largest misses on wide gaps. Their differences between two substrates under one metal beat predicting none, though for electrons only narrowly without the gaps of over 5 eV, but those between two metals on one substrate didn't: they were 0.44 eV off against 0.38, though 70% of those measured at 0.2 eV or more had the right sign. The works were compared with those of 62 pairs, mostly from liquid drops on ceramics or glass and then raised by 28% (the median by which the solid metals' calculated surface energies exceed their liquids' measured surface tensions), and were 0.76 J/m² too high on average, most of all on nitrides, SiC and diamond, and their differences were worse than predicting none (1.04 against 0.54 J/m²). The dipole is unchecked. Where two metals' barriers were calculated to differ by 0.65 eV or more, the measured difference was typically a third of that, so a ranking of metals is the calculation's, and may not hold in real contacts. The 25 electron barriers that were calculated at 0.6 eV or less, with 1.5 eV or more for holes, were 0.5 eV too low on average. About a fifth of the library was added after this comparison: most of its magnets, ordered alloys and semimetals, every crystal of over 24 atoms, and those with Pr, Nd or a noble gas. Eleven electron barriers with those metals, seven of them Cr's, were then 0.77 eV off, or 0.43 without Cr on BN, which was 2.2 eV too low. Three more were stopped unfinished.", "properties": {"electron barrier": {"bar": "missed, with an error in a change of substrate of 0.63 eV, against a bar of 0.40 and 1.31 for predicting no change", "least_change_taken_as_resolved": "0.65 eV"}, "hole barrier": {"bar": "missed, with an error in a change of substrate of 0.80 eV, against a bar of 0.40 and 1.71 for predicting no change", "least_change_taken_as_resolved": "0.8 eV"}}, "failed": {"a barrier's change between two metals on one substrate": "an error of 0.44 eV, against a bar of 0.40 and 0.38 for predicting no change", "work of separation": "an error in a change of 1.04 J/m², against a bar of 0.45 and 0.54 for predicting no change"}}, "known_limit": "Against measurements of liquid metals on crystals with a gap, this method's works of separation did worse than predicting no change. They are those of ideal, clean faces, and can be many times the measured ones, above all on diamond, SiC and nitrides.", "warnings": ["Nothing tests how far the two crystals would react in time, or whether this interface could be grown. Other faces, endings or oxygen contents can give very different values."], "caution": "Some of these results are doubtful; see the notes after them.", "substrate": {"formula": "ScVO4", "space_group": "I4_1/amd", "lattice_lengths_A": [6.775, 6.775, 6.118], "face": "(101)", "cells_in_the_ending": 1, "outer_planes_before_relaxing": "Sc, O₃ at 0.4 Å, VO at 1.1 Å, VO at 2.3 Å", "on_the_relaxed_bare_face": "each element's outermost atom lies at a depth of 0.0 Å for O, 0.2 Å for Sc and 0.8 Å for V", "hse06_gap_eV": 4.14, "r2scan_rvv10_gap_without_spin_orbit_coupling_eV": 2.99, "spin_orbit_coupling_included": false, "bare_ionisation_energy_eV": 7.41, "bare_electron_affinity_eV": 3.27}, "film": {"formula": "CuS2", "space_group": "Pa-3", "lattice_lengths_A": [5.761, 5.761, 5.761], "face": "(110)", "cells_in_the_ending": 1, "outer_planes_before_relaxing": "S, Cu₂S₂ at 0.8 Å, S at 1.6 Å, S at 2.0 Å", "on_the_relaxed_bare_face": "each element's outermost atom lies at a depth of 0.0 Å for S and 1.1 Å for Cu", "note": "The lattice lengths are the unstrained crystal's, and the bare levels the strained film's.", "bare_work_function_eV": 5.47}, "fit": "2 cells of CuS₂(110) on 3 of ScVO₄(101), with [001] along [1-1-1], in 92.8 Å² and 216 atoms; the film is strained by +1.8% and −3.0% in the plane and +1.0% along its normal", "values": {"electron_barrier_eV": 1.46, "hole_barrier_eV": 2.68, "work_of_separation_J_per_m2": 0.44, "shortest_distance_across_A": 2.1, "interface_dipole_eV": 0.74}, "standard_errors": {}, "definitions": {"electron_barrier_eV": "The substrate's conduction edge less the Fermi level.", "hole_barrier_eV": "The Fermi level less the substrate's valence edge.", "work_of_separation_J_per_m2": "The energy to part the interface into two relaxed slabs, with the film still strained.", "shortest_distance_across_A": "The shortest distance between an atom of the substrate and one of the film.", "interface_dipole_eV": "How far joining raises the film's levels against the substrate's, from where a common vacuum level puts them."}, "search": ["the learned potential PET-MAD, with D3's dispersion, relaxed 32 placings, and has a work of separation of 0.47 J/m² for this one", "ScVO₄ ends, before relaxing and in one cell of its face, in Sc, O₃ at 0.4 Å, VO at 1.1 Å, VO at 2.3 Å", "CuS₂ ends, before relaxing and in one cell of its face, in S, Cu₂S₂ at 0.8 Å, S at 1.6 Å, S at 2.0 Å"], "other_endings": [], "bonding": "shortest distance across 2.10 Å (Cu–O, the film's atom first); contacts within 1.17 times their covalent radii and 0.7 Å of both atoms' shortest: Cu–O 1.1 per nm² at 2.10 Å, S–Sc 2.2 per nm² at 2.65–2.69 Å", "structure": {"cell_A": [[5.684, 0.0, 0.0], [-0.746, 16.321, 0.0], [0.0, 0.0, 44.8]], "symbols": "Sc O O O O V V O O O O Sc Sc O O O O V V O O O O Sc Sc O O O O V V O O O O Sc Sc O O O O V V O O O O Sc Sc O O O O V V O O O O Sc Sc O O O O V V O O O O Sc Sc O O O O V V O O O O Sc Sc O O O O V V O O O O Sc Sc O O O O V V O O O O Sc Sc O O O O V V O O O O Sc Sc O O O O V V O O O O Sc Sc O O O O V V O O O O Sc S Cu Cu S S S S Cu Cu S S S S Cu Cu S S S S Cu Cu S S S S Cu Cu S S S S Cu Cu S S S S Cu Cu S S S S Cu Cu S S S S Cu Cu S S S S Cu Cu S S S S Cu Cu S S S S Cu Cu S S S", "substrate_atoms": 144, "positions_from_the_learned_potential_A": [[1.3, 0.97, 7.44], [5.57, 2.42, 7.19], [3.92, 4.63, 7.19], [1.24, 5.14, 7.7], [2.87, 2.13, 7.89], [4.25, 3.16, 7.96], [1.34, 5.21, 9.35], [1.1, 0.82, 9.44], [4.39, 3.26, 9.69], [3.98, 0.38, 10.1], [1.52, 3.7, 10.1], [2.61, 1.94, 10.42], [5.36, 3.98, 11.52], [2.27, 0.04, 11.89], [0.7, 2.16, 11.89], [3.55, 2.64, 12.12], [1.18, 5.09, 12.61], [0.9, 0.67, 12.67], [3.74, 2.78, 13.81], [5.11, 3.79, 13.87], [1.09, 0.81, 14.36], [2.37, 3.39, 14.62], [3.93, 1.29, 14.62], [0.9, 4.89, 14.94], [2.1, 1.56, 16.08], [0.62, 3.05, 16.4], [4.75, 5.15, 16.4], [0.26, 0.19, 16.66], [3.57, 2.65, 17.15], [4.94, 3.67, 17.21], [0.45, 0.33, 18.35], [1.82, 1.35, 18.41], [5.08, 3.73, 18.94], [4.77, 0.96, 19.11], [2.33, 4.29, 19.1], [3.27, 2.41, 19.38], [0.48, 4.55, 20.57], [3.1, 0.68, 20.9], [1.69, 2.82, 20.85], [5.04, 3.37, 21.98], [0.27, 0.3, 21.56], [1.7, 1.31, 21.64], [4.81, 3.39, 23.67], [0.28, 4.44, 24.34], [1.8, 1.4, 23.28], [3.3, 4.04, 24.0], [5.04, 1.81, 24.53], [0.09, 0.09, 23.62], [2.95, 6.41, 7.44], [1.53, 7.86, 7.19], [-0.12, 10.07, 7.19], [2.88, 10.58, 7.7], [4.52, 7.57, 7.89], [0.21, 8.6, 7.96], [2.98, 10.65, 9.35], [2.74, 6.26, 9.44], [0.35, 8.7, 9.69], [-0.06, 5.82, 10.1], [3.16, 9.14, 10.1], [4.25, 7.38, 10.42], [1.33, 9.42, 11.52], [3.92, 5.48, 11.89], [2.35, 7.6, 11.89], [5.2, 8.08, 12.12], [2.82, 10.53, 12.61], [2.55, 6.11, 12.67], [-0.3, 8.22, 13.81], [1.07, 9.23, 13.87], [2.74, 6.25, 14.36], [4.02, 8.83, 14.62], [-0.1, 6.73, 14.62], [2.55, 10.33, 14.94], [3.74, 7.0, 16.08], [2.27, 8.49, 16.4], [0.71, 10.59, 16.4], [1.9, 5.63, 16.66], [5.22, 8.09, 17.15], [0.9, 9.11, 17.21], [2.1, 5.77, 18.35], [3.46, 6.79, 18.41], [1.04, 9.22, 18.93], [0.73, 6.36, 19.19], [3.91, 9.71, 19.15], [4.92, 7.89, 19.52], [2.07, 9.94, 20.63], [4.6, 5.92, 20.87], [3.03, 8.06, 20.87], [0.09, 8.49, 21.37], [1.84, 5.53, 21.82], [3.26, 6.58, 21.68], [0.39, 8.72, 23.04], [1.79, 9.76, 22.83], [3.55, 6.77, 23.3], [4.82, 9.51, 23.9], [0.84, 7.34, 23.89], [1.9, 5.57, 23.94], [4.6, 11.85, 7.44], [3.18, 13.3, 7.19], [1.53, 15.51, 7.19], [4.53, 16.02, 7.7], [0.48, 13.01, 7.89], [1.86, 14.04, 7.96], [4.63, 16.09, 9.35], [4.39, 11.7, 9.44], [2.0, 14.14, 9.69], [1.59, 11.26, 10.1], [4.81, 14.58, 10.1], [0.22, 12.82, 10.42], [2.97, 14.86, 11.52], [-0.12, 10.92, 11.89], [3.99, 13.04, 11.89], [1.16, 13.52, 12.12], [4.47, 15.97, 12.61], [4.19, 11.55, 12.67], [1.35, 13.66, 13.81], [2.72, 14.67, 13.87], [4.38, 11.69, 14.36], [-0.02, 14.27, 14.62], [1.54, 12.17, 14.62], [4.19, 15.77, 14.94], [-0.3, 12.44, 16.08], [3.91, 13.93, 16.4], [2.35, 16.03, 16.4], [3.55, 11.07, 16.66], [1.18, 13.53, 17.15], [2.55, 14.55, 17.21], [3.74, 11.21, 18.35], [5.11, 12.23, 18.41], [2.72, 14.69, 18.91], [2.38, 11.86, 19.11], [-0.11, 15.17, 19.13], [0.92, 13.33, 19.5], [3.71, 15.4, 20.63], [0.68, 11.52, 20.91], [4.77, 13.63, 20.94], [1.86, 14.16, 21.29], [3.6, 11.05, 21.56], [4.97, 12.11, 21.7], [2.05, 14.27, 23.0], [3.45, 15.3, 23.0], [5.06, 12.17, 23.35], [0.73, 14.98, 23.84], [2.4, 12.77, 23.65], [3.31, 10.89, 23.62], [4.32, 16.27, 37.61], [2.89, 4.07, 36.27], [3.1, 0.08, 36.45], [5.03, 4.91, 36.71], [0.69, 3.38, 36.73], [0.75, 0.02, 36.11], [3.58, 2.08, 35.48], [-0.11, 6.2, 34.72], [0.18, 2.07, 34.74], [2.15, 5.4, 34.61], [2.96, 15.2, 34.6], [2.37, 2.07, 33.83], [5.11, 4.12, 33.49], [3.05, 0.08, 32.61], [2.85, 4.13, 32.63], [5.3, 0.91, 32.65], [0.05, 15.57, 32.65], [0.6, 4.16, 31.84], [3.34, 6.2, 31.43], [0.11, 2.12, 30.61], [-0.09, 6.18, 30.61], [2.4, 1.27, 30.6], [3.5, 2.95, 30.62], [2.17, 6.18, 29.77], [5.32, 0.08, 29.41], [2.78, 4.14, 28.55], [3.13, 0.09, 28.56], [5.01, 4.91, 28.57], [0.55, 3.29, 28.53], [0.83, 0.16, 27.76], [3.44, 2.16, 27.32], [-0.09, 6.33, 26.9], [0.0, 2.04, 26.52], [2.09, 5.52, 26.6], [3.06, 15.13, 26.54], [2.19, 2.06, 25.79], [4.69, 8.11, 37.61], [2.51, 12.23, 36.27], [2.73, 8.24, 36.45], [4.66, 13.07, 36.71], [0.31, 11.54, 36.73], [0.38, 8.18, 36.11], [3.21, 10.24, 35.48], [-0.48, 14.36, 34.72], [-0.19, 10.23, 34.74], [1.78, 13.57, 34.61], [3.33, 7.04, 34.6], [2.0, 10.23, 33.83], [4.73, 12.28, 33.49], [2.68, 8.24, 32.61], [2.48, 12.29, 32.63], [4.93, 9.07, 32.65], [0.42, 7.41, 32.65], [0.22, 12.32, 31.84], [2.97, 14.36, 31.43], [-0.25, 10.27, 30.65], [-0.46, 14.36, 30.62], [2.06, 9.42, 30.58], [3.14, 11.11, 30.6], [1.81, 14.35, 29.77], [4.96, 8.23, 29.44], [2.46, 12.33, 28.54], [2.77, 8.28, 28.53], [4.69, 13.09, 28.64], [0.26, 11.48, 28.67], [0.49, 8.31, 27.8], [3.18, 10.38, 27.23], [-0.4, 14.44, 26.94], [-0.23, 10.23, 26.77], [1.75, 13.59, 26.6], [3.42, 7.07, 26.54], [1.8, 10.35, 25.73]], "relaxed_positions_A": [[1.3, 0.97, 7.44], [5.57, 2.42, 7.19], [3.92, 4.63, 7.19], [1.24, 5.14, 7.7], [2.87, 2.13, 7.89], [4.25, 3.16, 7.96], [1.34, 5.21, 9.35], [1.1, 0.82, 9.44], [4.39, 3.26, 9.69], [3.98, 0.38, 10.1], [1.52, 3.7, 10.1], [2.61, 1.94, 10.42], [5.36, 3.98, 11.52], [2.27, 0.04, 11.89], [0.7, 2.16, 11.89], [3.55, 2.64, 12.12], [1.18, 5.09, 12.61], [0.9, 0.67, 12.67], [3.74, 2.78, 13.81], [5.11, 3.79, 13.87], [1.09, 0.81, 14.36], [2.37, 3.39, 14.62], [3.93, 1.29, 14.62], [0.9, 4.89, 14.94], [2.1, 1.56, 16.08], [0.62, 3.05, 16.4], [4.75, 5.15, 16.4], [0.26, 0.19, 16.66], [3.57, 2.65, 17.15], [4.94, 3.67, 17.21], [0.45, 0.33, 18.35], [1.82, 1.35, 18.41], [5.08, 3.73, 18.94], [4.76, 0.96, 19.1], [2.33, 4.28, 19.1], [3.28, 2.41, 19.41], [0.48, 4.54, 20.56], [3.09, 0.67, 20.89], [1.7, 2.82, 20.86], [4.99, 3.32, 21.91], [0.25, 0.29, 21.55], [1.69, 1.29, 21.62], [4.79, 3.39, 23.61], [0.25, 4.46, 24.24], [1.8, 1.37, 23.26], [3.27, 4.03, 23.95], [5.05, 1.83, 24.49], [0.08, 0.09, 23.61], [2.95, 6.41, 7.44], [1.53, 7.86, 7.19], [-0.12, 10.07, 7.19], [2.88, 10.58, 7.7], [4.52, 7.57, 7.89], [0.21, 8.6, 7.96], [2.98, 10.65, 9.35], [2.74, 6.26, 9.44], [0.35, 8.7, 9.69], [-0.06, 5.82, 10.1], [3.16, 9.14, 10.1], [4.25, 7.38, 10.42], [1.33, 9.42, 11.52], [3.92, 5.48, 11.89], [2.35, 7.6, 11.89], [5.2, 8.08, 12.12], [2.82, 10.53, 12.61], [2.55, 6.11, 12.67], [-0.3, 8.22, 13.81], [1.07, 9.23, 13.87], [2.74, 6.25, 14.36], [4.02, 8.83, 14.62], [-0.1, 6.73, 14.62], [2.55, 10.33, 14.94], [3.74, 7.0, 16.08], [2.27, 8.49, 16.4], [0.71, 10.59, 16.4], [1.9, 5.63, 16.66], [5.22, 8.09, 17.15], [0.9, 9.11, 17.21], [2.1, 5.77, 18.35], [3.46, 6.79, 18.41], [1.05, 9.22, 18.92], [0.73, 6.36, 19.18], [3.91, 9.71, 19.14], [4.92, 7.89, 19.52], [2.07, 9.93, 20.63], [4.61, 5.93, 20.87], [3.04, 8.07, 20.86], [0.11, 8.5, 21.34], [1.84, 5.54, 21.8], [3.26, 6.58, 21.68], [0.39, 8.73, 23.02], [1.79, 9.77, 22.82], [3.55, 6.77, 23.29], [4.81, 9.5, 23.85], [0.83, 7.34, 23.87], [1.89, 5.57, 23.93], [4.6, 11.85, 7.44], [3.18, 13.3, 7.19], [1.53, 15.51, 7.19], [4.53, 16.02, 7.7], [0.48, 13.01, 7.89], [1.86, 14.04, 7.96], [4.63, 16.09, 9.35], [4.39, 11.7, 9.44], [2.0, 14.14, 9.69], [1.59, 11.26, 10.1], [4.81, 14.58, 10.1], [0.22, 12.82, 10.42], [2.97, 14.86, 11.52], [-0.12, 10.92, 11.89], [3.99, 13.04, 11.89], [1.16, 13.52, 12.12], [4.47, 15.97, 12.61], [4.19, 11.55, 12.67], [1.35, 13.66, 13.81], [2.72, 14.67, 13.87], [4.38, 11.69, 14.36], [-0.02, 14.27, 14.62], [1.54, 12.17, 14.62], [4.19, 15.77, 14.94], [-0.3, 12.44, 16.08], [3.91, 13.93, 16.4], [2.35, 16.03, 16.4], [3.55, 11.07, 16.66], [1.18, 13.53, 17.15], [2.55, 14.55, 17.21], [3.74, 11.21, 18.35], [5.11, 12.23, 18.41], [2.73, 14.69, 18.9], [2.38, 11.86, 19.11], [-0.1, 15.17, 19.13], [0.91, 13.33, 19.51], [3.7, 15.39, 20.62], [0.68, 11.52, 20.91], [4.78, 13.63, 20.94], [1.87, 14.15, 21.27], [3.6, 11.06, 21.55], [4.97, 12.11, 21.71], [2.05, 14.26, 22.99], [3.44, 15.3, 23.0], [5.05, 12.17, 23.36], [0.71, 14.96, 23.81], [2.4, 12.76, 23.62], [3.31, 10.89, 23.62], [4.32, 16.28, 37.65], [2.88, 4.08, 36.31], [3.1, 0.09, 36.49], [5.03, 4.91, 36.75], [0.68, 3.39, 36.77], [0.75, 0.03, 36.15], [3.58, 2.08, 35.53], [-0.11, 6.21, 34.76], [0.18, 2.07, 34.78], [2.14, 5.41, 34.65], [2.96, 15.21, 34.64], [2.37, 2.08, 33.87], [5.1, 4.13, 33.53], [3.05, 0.08, 32.65], [2.85, 4.14, 32.68], [5.3, 0.91, 32.69], [0.05, 15.57, 32.69], [0.59, 4.16, 31.88], [3.34, 6.2, 31.47], [0.12, 2.13, 30.62], [-0.1, 6.18, 30.65], [2.4, 1.26, 30.62], [3.5, 2.96, 30.64], [2.17, 6.17, 29.81], [5.33, 0.09, 29.44], [2.79, 4.13, 28.6], [3.12, 0.09, 28.59], [5.01, 4.91, 28.59], [0.57, 3.31, 28.53], [0.82, 0.15, 27.77], [3.45, 2.15, 27.32], [-0.14, 6.33, 26.89], [0.01, 2.01, 26.48], [2.06, 5.53, 26.61], [3.07, 15.11, 26.55], [2.19, 2.07, 25.79], [4.69, 8.12, 37.65], [2.51, 12.24, 36.31], [2.73, 8.25, 36.49], [4.66, 13.07, 36.75], [0.31, 11.55, 36.77], [0.38, 8.19, 36.15], [3.21, 10.24, 35.53], [-0.49, 14.37, 34.76], [-0.19, 10.24, 34.78], [1.77, 13.57, 34.65], [3.33, 7.05, 34.64], [2.0, 10.24, 33.87], [4.73, 12.29, 33.53], [2.67, 8.24, 32.65], [2.47, 12.3, 32.68], [4.93, 9.07, 32.69], [0.42, 7.41, 32.69], [0.22, 12.32, 31.88], [2.96, 14.36, 31.47], [-0.24, 10.26, 30.68], [-0.46, 14.37, 30.67], [2.07, 9.41, 30.6], [3.14, 11.12, 30.62], [1.81, 14.36, 29.8], [4.97, 8.23, 29.46], [2.47, 12.33, 28.59], [2.76, 8.28, 28.57], [4.7, 13.09, 28.69], [0.26, 11.49, 28.71], [0.48, 8.32, 27.82], [3.19, 10.4, 27.25], [-0.41, 14.41, 26.94], [-0.22, 10.25, 26.79], [1.75, 13.58, 26.63], [3.39, 7.08, 26.56], [1.81, 10.36, 25.74]], "largest_force_eV_per_A": 0.02}, "notes_on_the_results": {"warnings": ["The joined cell has rearranged, moving an atom of O in ScVO₄ by 1.3 Å, and another search could end elsewhere."]}, "run_times": ["structure search with the learned potential PET-MAD and D3 (216 atoms): 754 s on 16 vCPUs (AMD EPYC).", "r²SCAN+rVV10 potentials and edges of a bulk crystal in our DFT code (12 atoms): 7 s on 16 vCPUs (AMD EPYC).", "HSE06 band edges of a bulk crystal in our DFT code (12 atoms): 10 s on 16 vCPUs (AMD EPYC).", "r²SCAN+rVV10 relaxation of a slab in our DFT code, 3 runs (72 to 216 atoms): 89 to 1,306 s each on 16 vCPUs (Intel Xeon).", "r²SCAN+rVV10 single point of a slab in our DFT code, 3 runs (72 to 216 atoms): 70 to 588 s each on 16 vCPUs (Intel Xeon)."]}